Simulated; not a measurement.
{"property": "ideal tensile strength", "host": "Ge", "host_structure": "diamond-cubic", "load": "tension along [1 1 1]", "guest": "In on 1 of 16 Ge sites", "cell": "Ge15In", "series": ["The ideal strength of diamond-cubic Ge in tension along [1 1 1], with a guest on 1 of 16 Ge sites", "The ideal strength of diamond-cubic Ge in tension along [1 1 1], by its share of In on Ge sites"], "definition": "The crystal is stretched along [1 1 1], which is z, with its atoms and the other five stresses relaxed. The x axis is along [1 -1 0]. The guests form an ordered, neutral superlattice, whether or not so much would dissolve. Its planes of guests can set the peak, so a random solution's strength may be quite different. The ideal strength is the first peak of the true stress against the engineering strain, along a path that keeps the cell's periodicity and the symmetry that the load leaves. It is an upper bound for a crystal with no defects, and real ones usually fail far below it.", "method": "r²SCAN, PBEsol and RPBE each relaxed the crystal and followed its own path, in VASP 6.6.1 (a patched build), in a cell of 16 atoms with 216 k-points and Gaussian smearing of 0.1 eV. All values are from plane waves to 600 eV and the PAW datasets Ge_d_GW and In_d_GW. Stresses were corrected for the basis's Pulay stress. An optimiser of ours relaxed whatever the load's symmetry leaves free, until what was left should change the stress by about 1% or 0.02 GPa, though a point, even the peak, can be some 6% high where the crystal is about to give way. The highest point was then nudged, within that symmetry, and relaxed again more tightly. A fall of under 2% or 0.1 GPa isn't counted as a peak. The peak is the highest calculated point, so its strain can be off by half a step, and its stress can be about 2% low. HSE06 is a single point at r²SCAN's peak, on 8 k-points. Its stress is the slope of its energy along that path, with r²SCAN's change to the finer mesh added, so it only estimates its own peak. The runs had no spin, and at the highest stress a start from parallel moments found no lower state. With no load, the cell was also relaxed from a shake, which found nothing over 0.015 eV lower. It was then relaxed with each unlike bond of the guest pulled open by 1 Å, which found nothing over 0.01 eV lower. The pure host's path, on its own usual k-mesh, was tested near its highest stress, and further back if it was unstable there. The test took the phonons by finite displacements (Phonopy), at the 16 wavevectors of a supercell of 32 atoms with 54 k-points, and long waves in every direction from the elastic constants under that stress. It misses instabilities at other wavevectors, and any that has healed by that strain. Wavevectors are in the conventional cell's reciprocal vectors. Gaps are those on the k-mesh. There is no spin–orbit coupling, zero-point motion or temperature.", "known_errors": "Values of this sort haven't been checked against measurements. In a sample of cases, a finer k-mesh with less smearing moved most peaks by under 1%, but several metals' by up to 7%. Where a curve pauses, the mesh can also decide whether that pause counts as the first peak, and so change the value severalfold. Single points in a second code, our DFT code, on the same structures gave most peak stresses within 2%, and all over 1 GPa within 6%. Where PBEsol's peak was estimated in the same way as HSE06's, as a test, it missed that functional's own by 1% at the median, but by over 10% in a few cases. With free carriers the first slope is less certain than the peak. On the finer mesh with less smearing it rose by 6% with B in Si, though it didn't move with Si in AlN.", "doubts": ["Some of these results are doubtful; see the notes after them."], "peak_stress_GPa": {"r2SCAN": 12.8, "PBEsol": 11.8, "RPBE": 9.42, "HSE06": 13.3}, "agreement": "The methods span 3.88 GPa, or 33% of their mean size.", "strain_at_the_peak_percent": {"r2SCAN": 17.5, "PBEsol": 17.5, "RPBE": 16.2}, "how_the_path_ends": {"r2SCAN, PBEsol and RPBE": "The stress passes through a smooth peak."}, "earlier_instability": "Whether a distortion that the path forbids sets in earlier wasn't tested. In r²SCAN, in the pure host, no tested phonon or long wave is clearly unstable at a strain of 15.0%, where the stress is 98% of its highest.", "pure_host_peak_stress_on_the_same_k_points_GPa": {"r2SCAN": 14.6, "PBEsol": 13.6, "RPBE": 10.9}, "change_from_the_pure_host_percent": {"r2SCAN": -12.1, "PBEsol": -13.2, "RPBE": -13.6}, "agreement_on_the_change": "The methods agree on the sign. They span 1.5 percentage points, or 12% of their mean size.", "unstrained_crystal": {"space_group": "F-43m (216)", "conventional_cell_to_which_the_indices_refer_as_a_mean_over_the_supercell": {"r2SCAN": {"a_ang": 5.742}, "PBEsol": {"a_ang": 5.733}, "RPBE": {"a_ang": 5.88}}, "volume_that_the_guest_adds_good_to_about_1_r2SCAN_ang3": 11.9, "structure_r2SCAN": {"cell_ang": [[-4.06, -2.344, 6.63], [4.06, -2.344, 6.63], [0.0, 4.688, 6.63]], "atoms_ang": ["Ge 0.000 0.000 2.557", "Ge 0.000 2.329 3.325", "Ge 0.000 2.277 5.778", "Ge 2.017 -1.165 3.325", "Ge 1.972 -1.139 5.778", "Ge 2.017 1.165 6.619", "Ge 2.030 1.172 9.116", "Ge -2.017 -1.165 3.325", "Ge -1.972 -1.139 5.778", "Ge -2.017 1.165 6.619", "Ge -2.030 1.172 9.116", "Ge 0.000 -2.329 6.619", "Ge 0.000 -2.344 9.116", "Ge 0.000 0.000 9.945", "Ge 0.000 0.000 12.430", "In 0.000 0.000 0.000"]}}, "path_r2SCAN": {"columns": ["strain_percent", "stress_GPa", "energy_meV_per_atom", "volume_change_percent", "strain_along_x_percent", "strain_along_y_percent", "the_Ge–Ge_bond_that_stretches_most_ang", "gap_eV"], "rows": ["0.0 | 0.0 | 0.0 | 0.0 | 0.0 | 0.0 | 2.497 | 0.0", "1.0 | 1.07 | 0.8 | 0.5 | -0.2 | -0.2 | 2.512 | 0.0", "2.5 | 2.77 | 5.0 | 1.4 | -0.5 | -0.5 | 2.538 | 0.0", "5.0 | 5.39 | 20.0 | 3.0 | -0.9 | -0.9 | 2.584 | 0.0", "7.5 | 7.83 | 44.2 | 4.8 | -1.3 | -1.3 | 2.638 | 0.0", "10.0 | 9.91 | 76.2 | 6.7 | -1.5 | -1.5 | 2.701 | 0.0", "12.5 | 11.6 | 114.6 | 8.6 | -1.8 | -1.8 | 2.771 | 0.0", "15.0 | 12.6 | 157.9 | 10.5 | -2.0 | -2.0 | 2.858 | 0.0", "17.5 | 12.8 | 203.2 | 12.3 | -2.2 | -2.2 | 2.97 | 0.0", "20.0 | 12.4 | 247.7 | 13.9 | -2.6 | -2.6 | 3.091 | 0.0"]}, "path_PBEsol_strain_percent_and_stress_GPa": "0.0 -0.02; 1.0 0.98; 2.5 2.48; 5.0 4.91; 7.5 7.04; 10.0 9.02; 12.5 10.8; 15.0 11.7; 17.5 11.8; 20.0 11.5", "path_RPBE_strain_percent_and_stress_GPa": "0.0 -0.05; 1.0 0.85; 2.5 2.16; 5.0 4.18; 7.5 6.02; 10.0 7.5; 12.5 8.72; 15.0 9.37; 16.2 9.42; 17.5 9.31; 18.8 9.17; 20.0 8.84", "at_the_highest_stress_r2SCAN": {"space_group": "R3m (160)", "stresses_xx_yy_zz_yz_xz_xy_GPa_tension_positive": [-0.01, -0.01, 12.8, 0.0, 0.0, 0.0], "bonds_in_the_cell_with_their_lengths_unstrained_and_here_ang": ["3 Ge–Ge: 2.50 to 2.97", "1 Ge–Ge: 2.49 to 2.82", "3 Ge–Ge: 2.45 to 2.71", "1 Ge–In: 2.56 to 2.77", "3 Ge–In: 2.56 to 2.71", "6 Ge–Ge: 2.45 to 2.52", "3 Ge–Ge: 2.45 to 2.47", "3 Ge–Ge: 2.50 to 2.51", "6 Ge–Ge: 2.50 to 2.50", "3 Ge–Ge: 2.49 to 2.49"], "structure": {"cell_ang": [[-3.969, -2.291, 7.79], [3.969, -2.291, 7.79], [0.0, 4.583, 7.79]], "atoms_ang": ["Ge 0.000 0.000 3.012", "Ge 0.000 2.288 3.950", "Ge 0.000 2.243 6.657", "Ge 1.981 -1.144 3.950", "Ge 1.943 -1.122 6.657", "Ge 1.977 1.142 7.767", "Ge 1.982 1.144 10.737", "Ge -1.981 -1.144 3.950", "Ge -1.943 -1.122 6.657", "Ge -1.977 1.142 7.767", "Ge -1.982 1.144 10.737", "Ge 0.000 -2.283 7.767", "Ge 0.000 -2.289 10.737", "Ge 0.000 0.000 11.719", "Ge 0.000 0.000 14.544", "In 0.000 0.000 0.241"]}}, "gaps_there_on_HSE06's_mesh_eV": {"HSE06": 0.0, "r2SCAN": 0.0}, "notes_on_the_results": {"doubts": ["HSE06's estimate is rough, since on its coarser k-mesh the same estimate of r²SCAN's own stress is 19% off."]}, "run_times": ["r²SCAN relaxation of the crystal, in VASP, 2 runs (2 atoms): 35 to 154 s each on 16 vCPUs (AMD EPYC).", "r²SCAN relaxations of the crystal with its guest, in VASP (16 atoms): 2,582 s on 32 vCPUs (AMD EPYC).", "r²SCAN relaxation of the crystal, in VASP (16 atoms): 9,468 s on 32 vCPUs (AMD EPYC).", "r²SCAN relaxations along the path, in VASP, 6 runs (16 atoms): 1,442 to 4,168 s each on 32 vCPUs (AMD EPYC, Intel Xeon).", "r²SCAN relaxations along the path, in VASP, 3 runs (2 atoms): 599 to 1,359 s each on 16 vCPUs (AMD EPYC).", "r²SCAN phonons and stiffness of the unstrained crystal, in VASP (32 atoms): 3,230 s on 32 vCPUs (AMD EPYC).", "r²SCAN phonons and stiffness of the strained crystal, in VASP (32 atoms): 3,542 s on 32 vCPUs (AMD EPYC).", "r²SCAN single point at the peak, and a trial of moments, in VASP (16 atoms): 3,347 s on 32 vCPUs (AMD EPYC).", "HSE06 single point at the peak, in VASP (16 atoms): 3,036 s on 32 vCPUs (AMD EPYC).", "r²SCAN single point at the peak, in VASP (16 atoms): 168 s on 32 vCPUs (AMD EPYC).", "PBEsol relaxation of the crystal, in VASP (16 atoms): 420 s on 32 vCPUs (Intel Xeon).", "PBEsol relaxations along the path, in VASP, 4 runs (16 atoms): 1,486 to 1,833 s each on 32 vCPUs (AMD EPYC).", "PBEsol relaxation of the crystal, in VASP (2 atoms): 47 s on 16 vCPUs (AMD EPYC).", "PBEsol relaxations along the path, in VASP (2 atoms): 246 s on 16 vCPUs (AMD EPYC).", "RPBE relaxation of the crystal, in VASP (16 atoms): 1,621 s on 32 vCPUs (Intel Xeon).", "RPBE relaxations along the path, in VASP, 8 runs (16 atoms): 828 to 3,425 s each on 32 vCPUs (AMD EPYC, Intel Xeon).", "RPBE relaxation of the crystal, in VASP (2 atoms): 286 s on 16 vCPUs (AMD EPYC).", "RPBE relaxations along the path, in VASP (2 atoms): 267 s on 16 vCPUs (Intel Xeon)."]}